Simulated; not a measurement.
{"reaction": "MoH2Cp2 + Si(OOH)(OSiH3)3 → MoH(OOSi(OSiH3)3)Cp2 + H2", "site": "Si(OOH)(OSiH3)3 stands for a hydroperoxide. The surface is silica.", "what": "Exchange. It breaks Mo–H and H–O, and makes Mo–O and H–H.", "abbreviations": {"Cp": "cyclopentadienyl, C5H5"}, "about": "In area-selective deposition, unwanted growth often starts at a few sites or flaws of the surface that should stay bare. This is one first reaction at such a site, of a precursor, a fragment of one, an inhibitor, a co-reactant or a by-product. The second reactant is a small molecule that stands for one site of a surface, and its other groups only cap the bonds that would go on into the solid. It's free in the gas, so it lacks the solid's stiffness, crowding and neighbouring sites, and a cap that bends round and binds can set a value or a trend. Each molecule is taken as a monomer, though some dimerise, as many of Al's do. The entropies and rates are those of two free molecules, so they don't give a chance of sticking to a surface. The reaction was listed by rule, so the same pair may react faster in another way, and its molecules may never have been made. A complex may be held by a cap, and needn't be the lowest. Formulas show which atoms were joined at the start, and no multiple bonds.", "method": {"program": "PySCF 2.15.1, in Gaussian basis sets with density fitting. Elements beyond Kr have scalar-relativistic core potentials, and lighter ones no relativity.", "search": "The learned potential OrbMol-v2 searched each molecule's shapes, conformers and spins. It sought the path from random guesses with the bonds half made, and by drawing the free molecules together, and followed each saddle down on both sides. Isomers of one complex are taken to interconvert freely.", "structures": "The lowest few forms of each molecule and the lowest path's saddles were relaxed in ωB97X-D3(BJ), in def2-TZVP with def2-SVP on C and H. So were that path's intermediates, and the reactants' complex and the deepest one where the potential binds them by over 34 kJ/mol, in one whole spin. That functional also gave the harmonic vibrations (by finite differences), the dipoles, the Mayer bond orders and the Hirshfeld charges, whose free atoms are spherical, spin-restricted Hartree–Fock ones.", "energies": "Single points on those structures in def2-TZVPD, with no counterpoise correction. ωB97M-V is the main method, and each molecule has the spin that is lowest in it. Open shells are unrestricted, and so is a singlet saddle, pair's complex or molecule with a partly filled d shell, where ωB97X-D3(BJ) finds that lower. Those states were tested for stability only in that functional, from which the others start. The d⁰ molecules of Cr, Ru and Os were tested too, unless a doubt says otherwise, but are taken as open shells only where all four functionals prefer that by 8 kJ/mol or more, since exact exchange favours it. Other singlet molecules are restricted and untested. r²SCAN has no exact exchange, and usually puts barriers too low. Spin–orbit coupling is left out, but for the levels of free O, OH and halogen atoms, which are from separate first-order PBE0 runs in our DFT code.", "thermal_terms": "Ideal gases at 1 bar, of rigid rotors with unscaled harmonic vibrations, each in one conformer. The entropy of modes under about 100 cm⁻¹ is damped by Grimme's formula. All the methods share these terms.", "rates": "Transition-state theory from the free reactants over each saddle, with Eckart's tunnelling. That is in series with their meeting, as hard spheres 5 Å across, and with the products' parting, by detailed balance with such a meeting (or for a single product, with its falling apart at kT/h). They're forward rates, in the limit of high pressure, with any complex in a steady state. An error of 10 kJ/mol changes one eightfold at 300 °C. The shared entropies' error can be tenfold too, and isn't in the spread."}, "known_errors": ["Against measurements on small molecules, ωB97M-V missed three of our five marks. Its reaction enthalpies are off by 7 kJ/mol on average (8%) in 27 cases with no transition metal, which passed, and by 20 (24%) in 14 with one, which missed. Its 16 rates of abstraction are off threefold on average, which passed. Its 12 other rates are off twentyfold, and their changes between like cases by 106%, which missed. The worst are its only two of transition metals: Ti(NMe2)4 with NH3 is ten million times too slow, for no known reason, and Fe(CO)4 with H2, which changes spin, 20,000 times too fast. Its 20 activation energies are off by 7 kJ/mol (42%), which missed. In that order CCSD(T), which lacks that Ti case, is off by 6%, 16%, elevenfold, eightfold and 21%. Four more cases have no calculated rate. Nearly all the rates are of silanes and germanes, and none is of Mo, W, Ru, Rh or Ir, nor of an exchange between centres, a silylation, an addition to an oxo or a transfer of O.", "In 47 random cases with a rate, most of them small, a separate search from other random starts gave one over ten times higher in 1 (2%), by 300,000 times, and over ten times lower in 2.", "DFT refines only the potential's lowest saddle for a stage, unless that fails. ", "No site's model was checked against a measurement on a surface. So a small difference between two sites may be chance."], "molecules": {"MoH2Cp2": {"spin": "singlet", "reacting_bonds": ["Mo–H 1.67 Å, order 0.84"], "charges_e": ["Mo +0.35"], "dipole_D": 1.38, "symmetry_number": 2}, "Si(OOH)(OSiH3)3": {"spin": "singlet", "reacting_bonds": ["H–O 0.97 Å, order 0.96"], "dipole_D": 1.13, "symmetry_number": 1}, "MoH(OOSi(OSiH3)3)Cp2": {"spin": "singlet", "reacting_bonds": ["Mo–O 2.03 Å, order 0.63"], "charges_e": ["Mo +0.48"], "dipole_D": 5.23, "symmetry_number": 1}, "H2": {"spin": "singlet", "reacting_bonds": ["H–H 0.76 Å, order 1.00"], "dipole_D": 0.0, "symmetry_number": 2}}, "reaction_enthalpy_at_298_K_kJ_mol": {"ωB97M-V": -42.3, "PW6B95-D3(BJ)": -48.3, "PBE0-D3(BJ)": -32.9, "r²SCAN-D4": -56.2, "range": "23.3 kJ/mol, 52% of their mean size", "signs": "agree"}, "of_which_zero_point_kJ_mol": -16.7, "reaction_entropy_at_298_K_J_mol_K": -94.5, "ωB97M-V_reaction_free_energy_at_1_bar_kJ_mol": {"100 °C": -6.4, "200 °C": 3.5, "300 °C": 13.1, "400 °C": 22.6}, "paths": [{"whole_spin": "singlet", "tries": 248, "path": "The lowest found. A lower one may exist.", "stages": [{"saddle_between": "the reactants' complex and the products' complex, by descents on the potential, whose saddle is like this one", "imaginary_mode_cm-1": "519i", "enthalpy_over_the_free_reactants_at_298_K_kJ_mol": {"ωB97M-V": 122.2, "PW6B95-D3(BJ)": 111.2, "PBE0-D3(BJ)": 129.5, "r²SCAN-D4": 113.3, "range": "18.3 kJ/mol, 15% of their mean size", "signs": "agree"}, "of_which_zero_point_kJ_mol": -9.4, "entropy_at_298_K_J_mol_K": -207.9, "parting": ["Mo–H 2.39 Å, order 0.21", "H–O 1.96 Å, order 0.00"], "forming": ["Mo–O 2.78 Å, order 0.14", "H–H 0.78 Å, order 0.81"], "other_bonds_between_the_two": ["Mo–H 2.46 Å, order 0.17"], "charge_on_the_first_reactants_atoms_e": 0.64, "structure_Å": "Mo 0.00 0.00 0.00; C 0.50 -2.22 0.45; H -0.14 -2.75 1.15; C 1.59 -1.40 0.85; H 1.96 -1.30 1.87; C 2.07 -0.74 -0.33; H 2.94 -0.10 -0.37; C 1.25 -1.14 -1.44; H 1.39 -0.86 -2.48; C 0.29 -2.08 -0.94; H -0.46 -2.60 -1.53; C 1.07 1.93 -0.17; H 2.15 2.02 -0.27; C 0.35 1.99 1.07; H 0.77 2.07 2.07; C -1.03 1.95 0.75; H -1.83 1.89 1.48; C -1.18 1.87 -0.66; H -2.13 1.84 -1.20; C 0.13 1.84 -1.25; H 0.35 1.83 -2.31; H -1.17 -0.36 -1.10; H -2.16 -0.85 0.55; O -0.65 -0.31 2.69; H -1.95 -0.75 1.29; O -0.89 -1.74 3.09; Si -0.03 -1.00 4.29; O -0.72 0.17 5.24; Si -1.73 1.36 4.75; H -2.98 0.85 4.13; H -2.11 2.14 5.97; H -1.09 2.31 3.81; O 0.08 -2.25 5.38; Si 0.31 -2.21 7.00; H 1.31 -1.18 7.39; H 0.82 -3.54 7.43; H -0.95 -1.94 7.73; O 1.58 -0.66 4.05; Si 2.47 0.69 4.02; H 3.53 0.65 5.06; H 3.13 0.82 2.69; H 1.64 1.91 4.23"}], "lowest_complexes_found": [{"what": "the reactants' complex", "enthalpy_over_the_free_reactants_at_298_K_kJ_mol": {"ωB97M-V": -55.8, "PW6B95-D3(BJ)": -55.1, "PBE0-D3(BJ)": -56.6, "r²SCAN-D4": -54.2, "range": "2.4 kJ/mol, 4% of their mean size", "signs": "agree"}, "entropy_at_298_K_J_mol_K": -193.4, "parting": ["Mo–H 1.67 Å, order 0.80", "H–O 0.99 Å, order 0.86"], "forming": ["Mo–O 3.54 Å, order 0.00", "H–H 1.73 Å, order 0.04"], "charge_on_the_first_reactants_atoms_e": 0.15}]}], "rates": {"°C": [100, 200, 300, 400], "log10_rate_constant_cm3_per_molecule_and_s": {"ωB97M-V": [-34.4, -30.6, -28.1, -26.3], "PW6B95-D3(BJ)": [-32.8, -29.4, -27.1, -25.4], "PBE0-D3(BJ)": [-35.4, -31.4, -28.8, -26.9], "r²SCAN-D4": [-33.1, -29.6, -27.3, -25.6], "range": [2.6, 2.0, 1.7, 1.5]}, "ωB97M-V_log10_chance_per_collision": [-24.7, -21.0, -18.5, -16.8], "ωB97M-V_limited_at_300_°C_by": "a saddle", "ωB97M-V_tunnelling_factor_at_the_highest_saddle": [1.2, 1.1, 1.1, 1.1]}, "doubts": ["Some of these results are doubtful; see the notes after them."], "notes_on_the_results": {"doubts": ["The highest saddle is also held by another of the model's groups (O–Si 1.86 Å, order 0.58). Unless that is a neighbouring group of the site itself, a surface may not offer it, so the saddle may lie too low."]}, "run_times": ["search over shapes, conformers and spins, with the learned potential OrbMol-v2, 3 runs (2 to 23 atoms): 12 to 127 s each on 4 vCPUs (AMD EPYC, Intel Xeon).", "ωB97X-D3(BJ) relaxations and vibrations, and single points in four functionals, in PySCF (23 atoms): 2,501 s on 8 vCPUs (AMD EPYC).", "ωB97X-D3(BJ) relaxations and vibrations, and single points in four functionals, in PySCF (19 atoms): 965 s on 16 vCPUs (AMD EPYC).", "search over shapes, conformers and spins, with the learned potential OrbMol-v2 (40 atoms): 718 s on 16 vCPUs (AMD EPYC).", "ωB97X-D3(BJ) relaxations and vibrations, and single points in four functionals, in PySCF (40 atoms): 22,553 s on 32 vCPUs (AMD EPYC).", "ωB97X-D3(BJ) relaxations and vibrations, and single points in four functionals, in PySCF (2 atoms): 8 s on 4 vCPUs (AMD EPYC).", "search for a reaction's path, with the learned potential OrbMol-v2, 2 runs (42 atoms): 4,489 to 5,688 s each on 16 vCPUs (AMD EPYC).", "ωB97X-D3(BJ) saddle search and vibrations, and single points in four functionals, in PySCF (42 atoms): 18,648 s on 32 vCPUs (AMD EPYC).", "ωB97X-D3(BJ) relaxation of a complex, its vibrations, and single points in four functionals, in PySCF (42 atoms): 18,403 s on 32 vCPUs (AMD EPYC)."]}